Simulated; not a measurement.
{"formula": "Fr2YAgF6", "space_group": "Fm-3m", "property": "Bader charges", "method": {"name": "r²SCAN, with Bader's analysis of the density", "program": "our DFT code", "known_error": "In our tests on over 100 crystals, our DFT code's and VASP's mean charges of an element differed by 0.01 e in the median, and by about 0.3 e at most, in perchlorates, where our DFT code's match a calculation with all the electrons."}, "notes": ["A Bader charge is not an oxidation state: in a salt it's usually smaller, and in an alloy it also counts how the atoms share the space.", "Our own script averages the atoms' charges, and gives any maximum of the density on a bond between two like atoms of a non-metal or metalloid to those atoms.", "The values leave out spin–orbit coupling.", "The remaining notes are on the crystal's structure and ground state.", "Nearly all the compounds of Fr from which the hull is built are copies of like elements' compounds, so a missing competing phase is likelier than usual.", "r²SCAN puts Cu's and Ag's filled d levels too high, so such a compound's gap is typically 1 to 2 eV too narrow, and can close."], "structure": {"cell": {"a": 9.294}, "sites": [["Fr", "8c", 0.25, 0.25, 0.25], ["Ag", "4a", 0, 0, 0], ["Y", "4b", 0.5, 0.5, 0.5], ["F", "24e", 0.2662, 0, 0]], "relaxed_in": "r²SCAN", "starting_structure": "a guess, made by putting other elements into another crystal's structure, with its cell estimated from like compounds, by learned potentials and a fit to DFT's volumes"}, "values": {"mean_charges_e": {"Fr": 0.93, "Ag": 0.79, "Y": 2.35, "F": -0.83}, "mean_basin_volumes_Å3": {"Fr": 37.2, "Ag": 19.5, "Y": 12.1, "F": 15.8}}, "ground_state": {"method": "r²SCAN", "program": "our DFT code", "energy_above_hull_meV_per_atom": 0, "magnetic_order": "none"}, "run_times": {"this_property": ["Our DFT code, r²SCAN single point with Bader charges (10 atoms, 6×6×6 k-mesh): 13 s on 4 vCPUs (Intel Xeon)."]}}